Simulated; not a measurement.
{"film": "amorphous In–Ga–Zn oxide (In:Ga:Zn = 1:3:2)", "defect": "one H in an oxygen vacancy", "series": "Single H atoms in oxygen vacancies in amorphous In–Ga–Zn oxide (In:Ga:Zn = 1:3:2), from site to site", "method": "Plane-wave PAW DFT in our DFT code, at the one k-point (¼, ¼, ¼) and at the film's own fixed lattice. r²SCAN found the structures, with the middle of a smooth cutoff at 330 eV in the searches and then at 540 eV. HSE06, DD-PBE0 and HISS are single points at those structures, at 510 eV. DD-PBE0 has 1/ε∞ = 0.294 of exact exchange, by the film's calculated ε∞, and HISS is a double range-separated hybrid. An even number of electrons was relaxed without spin, and then tested for a lower magnetic state in r²SCAN, but in the hybrids only at saddles with a narrow gap. \"HSE06, relaxed\" is no single point, but has each structure converged again in HSE06. At each charge DFT relaxed starting structures about the site, and for a full shell that stayed there a learned potential proposed more. The lowest form at the site was taken, which needn't be the lowest in the cell. Where hops were searched, it then settled, step by step, into any lower minimum that it reaches with its electrons kept, either over less than 0.2 eV or, if that minimum is no hop away, by a way no higher than its lowest hop. Values are for the settled form unless they say otherwise. Only forms with the H on metal were searched, and a hydroxyl beside trapped electrons may lie lower. Further electrons count as the defect's if a metal within 4.2 Å of the H has a good share of them, so their trap may be a new bond beside it. Some starts at −1 moved metals or an O by 1 to 3 Å to make room for one, and how fast such a form arises is unknown. The learned potential followed up only the first round of those starts, and only where that gave a new or lower form. A hop moves an O or H by over 1.5 Å to another site, or changes what an H is bonded to. It keeps any trapped electrons at every minimum and saddle on its way, and in r²SCAN has a barrier back of at least 0.15 eV. Its barrier is r²SCAN's highest saddle over the start, with no zero-point energy or correction for images. Where it has several, those within 0.1 eV of that one were tested too, and some lower ones, as where its prefactor is large. Its rate adds the waiting time over any of them that lengthens the wait by a quarter or more in some method. An untested one may still be the slowest. A rate is along that one way, and counts no time in any minimum but the start. A hop's end may fall further. A single hop may be undone, so these aren't the activation energies of diffusion. Climbing-image nudged elastic bands (NEBs) ran towards the likeliest neighbouring minima. A saddle was sought at each hump, and any that converged was relaxed down both sides, until saddles, or NEBs with no hump, joined the two ends, or a few rounds had run. The lowest hops found are given, with each sort of end in turn. Rates are from harmonic transition-state theory with quantum modes and no thermal expansion, times Skodje and Truhlar's tunnelling factor for a parabolic barrier. A prefactor is one saddle's rate divided by exp(−barrier/kT), so it includes the zero-point energy, which the barrier leaves out. Every method's rate has r²SCAN's prefactor, in which any other mode within 15 cm⁻¹ of zero counts as 15. The modes are the whole cell's, at the lower cutoff. Structures and charges are r²SCAN's. In, Ga and Zn count as bonded to O within 2.65, 2.35 and 2.5 Å, and to H within 2.45, 2.2 and 2.25. A bond to O is broken or made if it passes that by 0.15 Å on both sides. Coordinates are in Å from the O, the vacant site, the H or the middle of two H.", "film's_making": "The film is modelled by 8 cubic, periodic and stoichiometric cells of 168 atoms, with no surface and no hydrogen of their own. A learned potential cooled each from a melt, at 10 K/ps from 1,900 to 700 K, at no pressure. r²SCAN relaxed the cells to zero pressure, though a cube keeps a shear stress of about 1 GPa, and aged them: it put a vacancy (neutral, and +2) or a proton at each O, or a hydride beside each metal atom, relaxed, undid that and relaxed again, and kept any form that was over 0.04 eV lower with no O–O or metal–metal bond. A wider search can still find lower ones. A sputtered or ALD film isn't made so, and its structure may differ.", "known_errors": "At 34 sites r²SCAN's search was repeated with twice the effort and another seed. Of their 50 lowest barriers, 37 stayed within 0.05 eV. The rest moved by a median of 24%, and three several-fold, mostly as the defect began in another form. At the full cutoff and with opposite finite differences, 12 hops' r²SCAN prefactors moved by 0.08 of a decade (root mean square; 20%), but the harmonic approximation itself wasn't tested. Converged again in cells eight times as large, in r²SCAN at the lower cutoff, 61 barriers moved by 0.10 eV (root mean square; 12% of their mean), and most where the defect rearranges the film widely. Nine more had saddles whose filled level lay over r²SCAN's conduction edge or within 0.3 eV of it, and at least four of those ionised. Even with their electrons kept at the defect, the nine fell by 25% on average (17% in HSE06 at those structures), and two by over 75%. At the same structures, 31 r²SCAN barriers differed in VASP by 0.05 eV (root mean square; 6%). Against the RPA at the same structures, 36 barriers of defects with H were on average 12% lower in r²SCAN, and 7 to 8% in HSE06 and DD-PBE0, while HISS's scattered by 12%. For 24 of bare vacancies, the root mean square difference was 5% in HSE06 and DD-PBE0, 10% in r²SCAN and 14% in HISS.", "lab_check": "We found no measured barrier or rate that is known to be this defect's, so these values are unchecked. Models of films' anneals and transistors' drift that were built on like calculations have missed their tests against measurements.", "cell": {"atoms": "In12 Ga36 Zn24 O96", "side_Å": 12.81, "film's_density_g/cm³": 5.48}, "site": "cell 2, site 167 (InGaZn), an O that was chosen at random, apart from its cell's others", "charges": [{"charge": "+1", "start": {"vacant_O_site_in_the_perfect_film": {"its_metals_(and_how_many_O_each_has)": "Ga at 1.84 Å (4 O), Zn at 1.89 Å (4 O), In at 2.16 Å (5 O)", "Bader_charge_e": -1.29, "electron's_potential_energy_over_the_mean_at_O_eV": 0.15}, "hydrogen_is": "H on metal", "hydrogen": [{"nearest_O_Å": 2.756, "its_metals": "Zn at 1.66 Å (3 O), In at 2.07 Å (4 O)", "Bader_charge_e": -0.44}]}, "search": "36 relaxations at neighbouring places, 25 NEBs and 37 saddles", "hops": [{"hop": "from H on metal to a hydroxyl", "saddles_on_the_way": 1, "H_moves_Å": [3.19], "film's_change": {"furthest_move": "O by 0.53 Å", "move_over_0.5_Å": "1 O"}, "saddle": {"its_unstable_mode_moves_most": "H", "hydrogen": [{"nearest_O_Å": 1.374, "next_O_Å": 2.58, "between_those_O_Å": 2.75, "nearest_O's_metals": "Ga at 1.89 Å (5 O), Zn at 1.94 Å (4 O), Zn at 2.10 Å (3 O)", "its_metals": "Zn at 1.72 Å (3 O), In at 2.10 Å (4 O)", "Bader_charge_e": -0.07}], "atoms_within_3.5_Å_of_the_moving_H_xyz": "H 0.00 0.00 0.00; O 0.64 -1.19 -0.24; Zn -1.01 -0.46 -1.31; In 0.55 1.97 0.44; Ga 2.39 -0.58 -0.62; O 2.29 0.63 0.99; Zn -1.08 -0.05 2.35; O -0.77 1.91 2.15; O -2.41 -1.24 1.54; O 0.40 -1.15 2.95; Zn 0.62 -3.05 -0.79; O -2.09 -2.14 -1.41; O -0.61 -0.89 -3.22; O 2.60 0.39 -2.19; O 1.35 2.91 -1.27; Zn 2.07 -0.29 2.77", "imaginary_wavenumber_cm⁻¹": 1330}, "end": {"hydrogen_is": "a hydroxyl", "hydrogen": [{"nearest_O_Å": 1.012, "next_O_Å": 1.61, "between_those_O_Å": 2.62, "nearest_O's_metals": "Zn at 1.94 Å (4 O), Ga at 1.96 Å (4 O), Zn at 2.13 Å (3 O)", "Bader_charge_e": 0.63}], "trapped_electrons": {"of_the_highest_filled_level": "Zn with 3 O has 26% (and gains 0.50 e), In with 4 O has 20% (and gains 0.61 e)", "closest_of_those_metals": "Zn–In at 2.83 Å, against 3.46 in the perfect film"}}, "end_over_the_start_eV": {"r²SCAN": -0.11, "HSE06": -0.21, "DD-PBE0": -0.17, "HISS": -0.08, "HSE06, relaxed": -0.2}, "barrier_eV": {"r²SCAN": 1.55, "HSE06": 1.58, "DD-PBE0": 1.64, "HISS": 1.8, "HSE06, relaxed": 1.58}, "barrier's_range_across_methods": {"eV": 0.25, "percent_of_their_mean": 15}, "zero-point_change_eV": -0.06, "rates": {"100 °C": {"prefactor_THz": 340.0, "log10_of_the_rate_per_second": {"r²SCAN": -6.4, "HSE06": -6.8, "DD-PBE0": -7.6, "HISS": -9.7, "HSE06, relaxed": -6.9}, "range_in_decades": 3.3, "H's_rate_over_D's": 3.9}, "250 °C": {"prefactor_THz": 110.0, "log10_of_the_rate_per_second": {"r²SCAN": -0.9, "HSE06": -1.2, "DD-PBE0": -1.7, "HISS": -3.3, "HSE06, relaxed": -1.2}, "range_in_decades": 2.4, "H's_rate_over_D's": 2.1}, "400 °C": {"prefactor_THz": 79.0, "log10_of_the_rate_per_second": {"r²SCAN": 2.3, "HSE06": 2.1, "DD-PBE0": 1.6, "HISS": 0.4, "HSE06, relaxed": 2.0}, "range_in_decades": 1.8, "H's_rate_over_D's": 1.7}}}, {"hop": "from H on metal to a hydroxyl", "saddles_on_the_way": 1, "H_moves_Å": [2.52], "film's_change": {"furthest_move": "In by 0.40 Å", "bonds_made": "1 Ga–O"}, "saddle": {"its_unstable_mode_moves_most": "H", "hydrogen": [{"nearest_O_Å": 1.352, "next_O_Å": 2.77, "between_those_O_Å": 2.87, "nearest_O's_metals": "Ga at 1.89 Å (4 O), Ga at 1.97 Å (4 O), In at 2.24 Å (4 O)", "its_metals": "Zn at 1.87 Å (2 O), In at 2.08 Å (4 O)", "Bader_charge_e": 0.08}], "atoms_within_3.5_Å_of_the_moving_H_xyz": "H 0.00 0.00 0.00; O 1.01 0.89 0.15; Zn -0.57 -1.78 -0.06; In 0.31 -0.07 2.05; Ga 2.60 0.17 -0.77; O 2.15 -1.62 -0.68; Ga 0.94 2.77 0.10; O 0.79 -0.81 -3.00; O 0.18 -3.01 1.25; O -0.32 2.88 1.52; O -0.96 -2.83 -1.68; Ga 1.99 -2.69 0.88; O 2.39 1.43 -2.10", "imaginary_wavenumber_cm⁻¹": 1421}, "end": {"hydrogen_is": "a hydroxyl", "hydrogen": [{"nearest_O_Å": 0.97, "next_O_Å": 2.8, "between_those_O_Å": 3.44, "nearest_O's_metals": "Ga at 1.93 Å (4 O), Ga at 2.14 Å (5 O), In at 2.44 Å (4 O)", "Bader_charge_e": 0.57}], "trapped_electrons": {"of_the_highest_filled_level": "In with 4 O has 23% (and gains 0.76 e), Zn with 3 O has 18% (and gains 0.36 e)", "closest_of_those_metals": "In–Zn at 2.87 Å, against 3.46 in the perfect film"}}, "end_over_the_start_eV": {"r²SCAN": 0.67, "HSE06": 0.61, "DD-PBE0": 0.65, "HISS": 0.77, "HSE06, relaxed": 0.61}, "barrier_eV": {"r²SCAN": 1.68, "HSE06": 1.73, "DD-PBE0": 1.81, "HISS": 2.07, "HSE06, relaxed": 1.72}, "barrier's_range_across_methods": {"eV": 0.39, "percent_of_their_mean": 22}, "zero-point_change_eV": -0.09, "rates": {"100 °C": {"prefactor_THz": 1400.0, "log10_of_the_rate_per_second": {"r²SCAN": -7.5, "HSE06": -8.2, "DD-PBE0": -9.4, "HISS": -12.8, "HSE06, relaxed": -8.1}, "range_in_decades": 5.2, "H's_rate_over_D's": 5.3}, "250 °C": {"prefactor_THz": 300.0, "log10_of_the_rate_per_second": {"r²SCAN": -1.7, "HSE06": -2.2, "DD-PBE0": -3.0, "HISS": -5.4, "HSE06, relaxed": -2.1}, "range_in_decades": 3.7, "H's_rate_over_D's": 2.3}, "400 °C": {"prefactor_THz": 180.0, "log10_of_the_rate_per_second": {"r²SCAN": 1.7, "HSE06": 1.3, "DD-PBE0": 0.7, "HISS": -1.2, "HSE06, relaxed": 1.4}, "range_in_decades": 2.9, "H's_rate_over_D's": 1.8}}}, {"hop": "H moves among the metals", "saddles_on_the_way": 1, "H_moves_Å": [3.39], "film's_change": {"furthest_move": "Zn by 0.80 Å", "move_over_0.5_Å": "1 Zn, 1 Ga and 1 O", "bonds_broken": "1 Ga–O and 1 Zn–O", "bonds_made": "2 Zn–O"}, "saddle": {"its_unstable_mode_moves_most": "H", "hydrogen": [{"nearest_O_Å": 2.443, "its_metals": "Ga at 1.94 Å (3 O), In at 2.06 Å (5 O)", "Bader_charge_e": -0.47}], "atoms_within_3.5_Å_of_the_moving_H_xyz": "H 0.00 0.00 0.00; Ga -0.75 1.75 0.38; In 1.37 -0.42 1.49; O -1.95 0.68 1.31; O 0.98 2.06 1.11; O 2.64 0.22 -0.02; Ga -2.91 -0.67 0.43; Ga 2.28 1.99 -0.40; O 0.13 -1.02 3.03; O -2.78 -0.77 -1.40; O -0.97 3.12 -0.78", "imaginary_wavenumber_cm⁻¹": 272}, "end": {"hydrogen_is": "H on metal", "hydrogen": [{"nearest_O_Å": 2.681, "its_metals": "Ga at 1.61 Å (3 O), Zn at 1.98 Å (4 O)", "Bader_charge_e": -0.46}]}, "end_over_the_start_eV": {"r²SCAN": 1.27, "HSE06": 1.29, "DD-PBE0": 1.32, "HISS": 1.41, "HSE06, relaxed": 1.29}, "barrier_eV": {"r²SCAN": 2.13, "HSE06": 2.12, "DD-PBE0": 2.13, "HISS": 2.17, "HSE06, relaxed": 2.12}, "barrier's_range_across_methods": {"eV": 0.05, "percent_of_their_mean": 2}, "zero-point_change_eV": -0.03, "rates": {"100 °C": {"prefactor_THz": 15.0, "log10_of_the_rate_per_second": {"r²SCAN": -15.6, "HSE06": -15.5, "DD-PBE0": -15.5, "HISS": -16.2, "HSE06, relaxed": -15.5}, "range_in_decades": 0.7, "H's_rate_over_D's": 1.4}, "250 °C": {"prefactor_THz": 13.0, "log10_of_the_rate_per_second": {"r²SCAN": -7.4, "HSE06": -7.3, "DD-PBE0": -7.3, "HISS": -7.8, "HSE06, relaxed": -7.3}, "range_in_decades": 0.5, "H's_rate_over_D's": 1.3}, "400 °C": {"prefactor_THz": 13.0, "log10_of_the_rate_per_second": {"r²SCAN": -2.9, "HSE06": -2.8, "DD-PBE0": -2.8, "HISS": -3.2, "HSE06, relaxed": -2.8}, "range_in_decades": 0.4, "H's_rate_over_D's": 1.3}}}]}], "note_on_the_runs": "A run of rough relaxations has up to four, with the time of all and the steps of the longest.", "run_times": ["rough r²SCAN relaxations of a search, in our DFT code, 9 runs (168 atoms): 269 to 459 s each on 8 vCPUs (AMD EPYC).", "rough r²SCAN bands, with their saddles and descents, in our DFT code, 25 runs (168 atoms): 150 to 3,305 s each on 8 vCPUs (AMD EPYC, Intel Xeon).", "r²SCAN saddle search and single point, in our DFT code, 3 runs (168 atoms): 266 to 345 s each on 8 vCPUs (AMD EPYC).", "single points in HSE06, DD-PBE0, HISS, with the search for lower states, in our DFT code, 6 runs (168 atoms): 38 to 53 s each on one H200.", "HSE06 saddle search and single point, in our DFT code, 3 runs (168 atoms): 27 to 47 s each on one H200.", "r²SCAN relaxation and single point, in our DFT code, 3 runs (168 atoms): 187 to 300 s each on 8 vCPUs (AMD EPYC).", "HSE06 relaxation and single point, in our DFT code, 3 runs (168 atoms): 20 to 24 s each on one H200.", "the whole cell's rough r²SCAN force constants, by finite differences, in our DFT code, 4 runs (168 atoms): 169 to 207 s each on one H200."]}